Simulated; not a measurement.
{"material": "Pm-3m LaB₆(111) on P-3m1 CaMg₂As₂(0001)", "family": "metals on semiconductors and insulators", "design": {"substrate": "CaMg2As2", "film": "LaB6", "fit": 1}, "method": "One abrupt interface between two stoichiometric slabs in vacuum, at 0 K, with the film strained to the substrate. Indices are on the axes of each space group's standard setting. Each crystal was relaxed beforehand in r²SCAN+rVV10 in VASP. The learned potential PET-MAD ranked its faces and endings, and with D3 chose the arrangement, and but for magnetic metals and some other magnets set the film's thinning and inner displacements and each slab's far face, which DFT holds as they are. r²SCAN+rVV10 in our DFT code (PAW, 480 eV, dipole correction) relaxed up to 6 Å on each side of the interface, and the same atoms of each slab alone, for up to three pairs of endings. The values are those of the pair with the highest work of separation less the cost of its two cuts, which is the potential's less what the bare slabs gain in DFT. Band edges are those of the unstrained bulk crystals in HSE06, plus any spin–orbit shift from r²SCAN in VASP, lined up by the atoms' potentials in each slab's middle, and followed to the interface along any field there.", "check_against_measurements": {"summary": "The barriers were compared with published measurements on 249 pairs, whatever face was measured and with a pair's two barriers related by its measured gap, and were 0.45 eV off for electrons and 0.53 for holes (root mean square), with the largest misses on wide gaps. Their differences between two substrates under one metal beat predicting none, though for electrons only narrowly without the gaps of over 5 eV, but those between two metals on one substrate didn't: they were 0.44 eV off against 0.38, though 70% of those measured at 0.2 eV or more had the right sign. The works were compared with those of 62 pairs, mostly from liquid drops on ceramics or glass and then raised by 28% (the median by which the solid metals' calculated surface energies exceed their liquids' measured surface tensions), and were 0.76 J/m² too high on average, most of all on nitrides, SiC and diamond, and their differences were worse than predicting none (1.04 against 0.54 J/m²). The dipole is unchecked. Where two metals' barriers were calculated to differ by 0.65 eV or more, the measured difference was typically a third of that, so a ranking of metals is the calculation's, and may not hold in real contacts. The 25 electron barriers that were calculated at 0.6 eV or less, with 1.5 eV or more for holes, were 0.5 eV too low on average. About a fifth of the library was added after this comparison: most of its magnets, ordered alloys and semimetals, every crystal of over 24 atoms, and those with Pr, Nd or a noble gas. Eleven electron barriers with those metals, seven of them Cr's, were then 0.77 eV off, or 0.43 without Cr on BN, which was 2.2 eV too low. Three more were stopped unfinished.", "properties": {"electron barrier": {"bar": "missed, with an error in a change of substrate of 0.63 eV, against a bar of 0.40 and 1.31 for predicting no change", "least_change_taken_as_resolved": "0.65 eV"}, "hole barrier": {"bar": "missed, with an error in a change of substrate of 0.80 eV, against a bar of 0.40 and 1.71 for predicting no change", "least_change_taken_as_resolved": "0.8 eV"}}, "failed": {"a barrier's change between two metals on one substrate": "an error of 0.44 eV, against a bar of 0.40 and 0.38 for predicting no change", "work of separation": "an error in a change of 1.04 J/m², against a bar of 0.45 and 0.54 for predicting no change"}}, "known_limit": "Against measurements of liquid metals on crystals with a gap, this method's works of separation did worse than predicting no change. They are those of ideal, clean faces, and can be many times the measured ones, above all on diamond, SiC and nitrides.", "warnings": ["Nothing tests how far the two crystals would react in time, or whether this interface could be grown. Other faces, endings or oxygen contents can give very different values."], "substrate": {"formula": "CaMg2As2", "space_group": "P-3m1", "lattice_lengths_A": [4.335, 4.335, 7.099], "face": "(0001)", "cells_in_the_ending": 1, "outer_planes_before_relaxing": "Mg, As at 0.8 Å, Ca at 2.6 Å", "on_the_relaxed_bare_face": "each element's outermost atom lies at a depth of 0.0 Å for Mg, 0.6 Å for As and 2.5 Å for Ca", "hse06_gap_eV": 1.84, "r2scan_rvv10_gap_without_spin_orbit_coupling_eV": 1.64, "spin_orbit_coupling_included": true, "bare_ionisation_energy_eV": 3.96, "bare_electron_affinity_eV": 2.11}, "film": {"formula": "LaB6", "space_group": "Pm-3m", "lattice_lengths_A": [4.148, 4.148, 4.148], "face": "(111)", "cells_in_the_ending": 1, "outer_planes_before_relaxing": "B₃, La at 0.5 Å, B₃ at 1.0 Å, B₃ at 2.4 Å", "on_the_relaxed_bare_face": "each element's outermost atom lies at a depth of 0.0 Å for B and 0.5 Å for La", "note": "The lattice lengths are the unstrained crystal's, and the bare levels the strained film's.", "bare_work_function_eV": 3.99}, "fit": "4 cells of LaB₆(111) on 7 of CaMg₂As₂(0001), with [01-1] along [5-4-10], in 113.9 Å² and 245 atoms; the film is strained by −2.2% and −2.2% in the plane and +1.9% along its normal", "values": {"electron_barrier_eV": 1.11, "hole_barrier_eV": 0.74, "work_of_separation_J_per_m2": 0.8, "shortest_distance_across_A": 2.34, "interface_dipole_eV": 0.77}, "standard_errors": {}, "definitions": {"electron_barrier_eV": "The substrate's conduction edge less the Fermi level.", "hole_barrier_eV": "The Fermi level less the substrate's valence edge.", "work_of_separation_J_per_m2": "The energy to part the interface into two relaxed slabs, with the film still strained.", "shortest_distance_across_A": "The shortest distance between an atom of the substrate and one of the film.", "interface_dipole_eV": "How far joining raises the film's levels against the substrate's, from where a common vacuum level puts them."}, "search": ["the learned potential PET-MAD, with D3's dispersion, relaxed 32 placings, and has a work of separation of 0.86 J/m² for this one", "CaMg₂As₂ ends, before relaxing and in one cell of its face, in Mg, As at 0.8 Å, Ca at 2.6 Å", "LaB₆ ends, before relaxing and in one cell of its face, in B₃, La at 0.5 Å, B₃ at 1.0 Å, B₃ at 2.4 Å"], "other_endings": [], "bonding": "shortest distance across 2.34 Å (B–Mg, the film's atom first); contacts within 1.17 times their covalent radii and 0.7 Å of both atoms' shortest: B–Mg 7.9 per nm² at 2.34–2.57 Å, La–Mg 2.6 per nm² at 3.21–3.22 Å, La–As 2.6 per nm² at 3.43–3.45 Å", "structure": {"cell_A": [[-2.168, 11.264, 0.0], [-8.671, -7.509, 0.0], [0.0, 0.0, 44.8]], "symbols": "Mg As Ca As Mg Mg As Ca As Mg Mg As Ca As Mg Mg As Ca As Mg Mg As Ca As Mg Mg As Ca As Mg Mg As Ca As Mg Mg As Ca As Mg Mg As Ca As Mg Mg As Ca As Mg Mg As Ca As Mg Mg As Ca As Mg Mg As Ca As Mg Mg As Ca As Mg Mg As Ca As Mg Mg As Ca As Mg Mg As Ca As Mg Mg As Ca As Mg Mg As Ca As Mg Mg As Ca As Mg Mg As Ca As Mg B B B La B B B B B B La B B B B B B La B B B B B B La B B B B B B La B B B B B B La B B B B B B La B B B B B B La B B B B B B La B B B B B B La B B B B B B La B B B B B B La B B B B B B La B B B B B B La B B B B B B La B B B B B B La B B B B B B La B B B B B B La B B B B B B La B B B B B B La B B B", "substrate_atoms": 105, "positions_from_the_learned_potential_A": [[-4.34, -2.5, 6.57], [-6.5, -1.25, 7.19], [-6.5, -3.75, 9.02], [-4.34, -2.5, 10.77], [-6.5, -1.25, 11.59], [-4.34, -2.5, 13.49], [-6.5, -1.25, 14.31], [-6.5, -3.75, 16.09], [-4.34, -2.5, 17.87], [-6.5, -1.25, 18.69], [-4.34, -2.5, 20.59], [-6.49, -1.24, 21.45], [-6.6, -3.75, 23.05], [-4.19, -2.37, 25.18], [-6.67, -1.49, 25.83], [-6.51, 1.26, 6.57], [-8.67, 2.51, 7.19], [-8.67, 0.0, 9.02], [-6.5, 1.25, 10.77], [-8.67, 2.5, 11.59], [-6.5, 1.25, 13.49], [-8.67, 2.5, 14.31], [-8.67, -0.0, 16.09], [-6.5, 1.25, 17.87], [-8.67, 2.5, 18.69], [-6.5, 1.25, 20.59], [-8.65, 2.48, 21.4], [-8.64, -0.05, 23.2], [-6.44, 1.06, 25.22], [-8.4, 2.71, 25.57], [-2.17, 1.26, 6.57], [-4.34, 2.51, 7.19], [-4.33, 0.0, 9.02], [-2.17, 1.25, 10.77], [-4.34, 2.5, 11.59], [-2.17, 1.25, 13.49], [-4.34, 2.5, 14.31], [-4.34, -0.0, 16.09], [-2.17, 1.25, 17.87], [-4.34, 2.5, 18.69], [-2.17, 1.25, 20.59], [-4.33, 2.48, 21.44], [-4.34, 0.0, 23.33], [-2.35, 1.31, 25.14], [-4.4, 2.78, 25.88], [-4.34, 5.01, 6.57], [-6.5, 6.26, 7.19], [-6.5, 3.76, 9.02], [-4.34, 5.01, 10.77], [-6.5, 6.26, 11.59], [-4.34, 5.01, 13.49], [-6.5, 6.26, 14.31], [-6.5, 3.75, 16.09], [-4.34, 5.01, 17.87], [-6.5, 6.26, 18.69], [-4.34, 5.01, 20.59], [-6.49, 6.29, 21.39], [-6.44, 3.83, 23.06], [-4.5, 5.17, 24.96], [-6.82, 6.39, 25.56], [-8.67, 5.01, 6.57], [-8.67, -5.0, 7.19], [-8.67, -7.5, 9.02], [-8.67, 5.01, 10.77], [-8.67, -5.01, 11.59], [-8.67, 5.01, 13.49], [-8.67, -5.01, 14.31], [0.0, 0.0, 16.09], [-8.67, 5.01, 17.87], [-8.67, -5.01, 18.69], [-8.67, 5.01, 20.59], [-8.7, -5.01, 21.39], [-10.8, 3.67, 23.05], [-8.67, 5.0, 24.53], [-8.62, -5.35, 25.57], [-8.67, -2.5, 6.57], [-2.17, 6.26, 7.19], [-2.16, 3.76, 9.02], [-8.67, -2.5, 10.77], [-2.17, 6.26, 11.59], [-8.67, -2.5, 13.49], [-2.17, 6.26, 14.31], [-2.17, 3.75, 16.09], [-8.67, -2.5, 17.87], [-2.17, 6.26, 18.69], [-8.67, -2.5, 20.59], [-2.17, 6.26, 21.44], [-2.22, 3.75, 23.19], [-8.74, -2.73, 24.97], [-2.17, 6.26, 25.64], [-2.17, 8.77, 6.57], [-2.17, -1.25, 7.19], [-4.33, 7.51, 9.02], [-2.17, 8.76, 10.77], [-2.17, -1.25, 11.59], [-2.17, 8.76, 13.49], [-2.17, -1.25, 14.31], [-4.34, 7.51, 16.09], [-2.17, 8.76, 17.87], [-2.17, -1.25, 18.69], [-2.17, 8.76, 20.59], [-2.18, -1.25, 21.45], [-4.31, 7.56, 23.2], [-1.94, 8.82, 24.97], [-1.89, -1.28, 25.84], [-2.03, 9.21, 38.22], [-3.77, -0.7, 38.23], [-5.15, 6.5, 38.23], [-5.46, -3.13, 37.8], [-3.41, 8.95, 37.44], [-2.85, -1.76, 37.44], [-4.69, 7.83, 37.44], [-3.18, -2.69, 35.96], [-3.72, 8.01, 35.96], [-1.88, -1.57, 35.96], [-5.45, 5.63, 35.43], [-4.47, -2.94, 34.96], [-6.11, -2.37, 34.95], [-5.78, -4.08, 34.95], [-6.44, -3.33, 33.51], [-4.79, -3.88, 33.51], [-5.13, -2.18, 33.51], [-4.37, 8.76, 33.01], [-7.73, -3.56, 32.5], [-6.1, 6.38, 32.49], [-4.71, -0.94, 32.49], [-2.14, 9.19, 31.07], [-3.75, -0.77, 31.04], [-5.14, 6.56, 31.04], [-5.47, -3.14, 30.55], [-3.47, 8.95, 30.07], [-2.94, -1.76, 30.0], [-4.77, 7.82, 30.01], [-3.21, -2.69, 28.48], [-3.76, 8.04, 28.6], [-1.92, -1.53, 28.58], [-5.36, 5.57, 28.26], [-4.46, -2.94, 27.32], [-6.03, -2.49, 27.87], [-5.7, -4.03, 27.77], [-5.28, -0.18, 38.22], [-9.19, 1.18, 38.23], [-8.4, -2.88, 38.23], [-2.21, 6.25, 37.8], [-6.66, -0.44, 37.44], [-8.26, 0.11, 37.44], [-7.94, -1.55, 37.44], [-8.6, -0.81, 35.96], [-6.97, -1.38, 35.96], [-7.3, 0.31, 35.96], [-8.7, -3.75, 35.43], [-9.89, -1.06, 34.96], [-2.86, 7.01, 34.95], [-2.53, 5.31, 34.95], [-3.19, 6.06, 33.51], [-1.54, 5.5, 33.51], [-1.88, 7.21, 33.51], [-7.62, -0.63, 33.01], [-4.47, 5.82, 32.49], [-9.37, -3.0, 32.49], [-10.12, 0.93, 32.49], [-5.35, -0.16, 31.04], [-9.14, 1.14, 31.04], [-8.37, -2.77, 31.07], [-2.2, 6.26, 30.61], [-6.62, -0.36, 30.01], [-8.24, 0.19, 30.01], [-7.92, -1.5, 30.08], [-8.55, -0.79, 28.6], [-6.92, -1.36, 28.59], [-7.28, 0.34, 28.48], [-8.71, -3.63, 28.25], [-1.3, 6.43, 27.92], [-2.8, 6.96, 27.92], [-2.51, 5.39, 27.91], [-0.94, 3.58, 38.22], [-4.85, 4.93, 38.23], [-4.07, 0.87, 38.23], [-6.54, 2.5, 37.8], [-2.33, 3.31, 37.44], [-3.93, 3.87, 37.44], [-3.61, 2.2, 37.44], [-4.26, 2.94, 35.96], [-2.64, 2.38, 35.96], [-2.96, 4.06, 35.96], [-4.37, 0.0, 35.43], [-5.56, 2.69, 34.96], [-7.2, 3.26, 34.95], [-6.87, 1.55, 34.95], [-7.52, 2.31, 33.51], [-5.87, 1.75, 33.51], [-6.22, 3.45, 33.51], [-3.29, 3.13, 33.01], [-8.82, 2.06, 32.49], [-5.01, 0.77, 32.48], [-5.77, 4.68, 32.5], [-1.0, 3.56, 31.04], [-4.77, 4.84, 31.07], [-4.02, 0.93, 31.04], [-6.53, 2.52, 30.54], [-2.27, 3.25, 30.0], [-3.9, 3.82, 30.07], [-3.56, 2.12, 30.0], [-4.28, 2.9, 28.58], [-2.62, 2.35, 28.46], [-2.97, 4.02, 28.59], [-4.38, -0.0, 28.1], [-5.71, 2.7, 27.87], [-7.21, 3.17, 27.78], [-6.88, 1.55, 27.34], [-6.36, 5.46, 38.22], [-8.1, -4.45, 38.23], [-9.48, 2.75, 38.23], [-1.12, 0.62, 37.8], [-7.74, 5.19, 37.44], [-7.18, -5.52, 37.44], [-9.03, 4.08, 37.44], [-7.52, -6.44, 35.96], [-8.06, 4.26, 35.96], [-6.21, -5.32, 35.96], [-9.79, 1.88, 35.43], [-8.81, -6.69, 34.96], [-1.78, 1.38, 34.95], [-1.45, -0.32, 34.95], [-2.1, 0.43, 33.51], [-0.46, -0.13, 33.51], [-0.8, 1.58, 33.51], [-8.71, 5.01, 33.01], [-3.38, 0.17, 32.48], [-10.45, 2.63, 32.5], [-9.03, -4.69, 32.49], [-6.43, 5.42, 31.07], [-8.04, -4.49, 31.07], [-9.49, 2.83, 31.07], [-1.1, 0.61, 30.55], [-7.73, 5.18, 30.08], [-7.18, -5.49, 30.08], [-9.05, 4.08, 30.08], [-7.52, -6.39, 28.62], [-8.1, 4.23, 28.62], [-6.17, -5.33, 28.62], [-9.9, 1.82, 28.25], [-0.22, 0.87, 27.78], [-1.78, 1.4, 27.31], [-1.38, -0.18, 27.87]], "relaxed_positions_A": [[-4.34, -2.5, 6.57], [-6.5, -1.25, 7.19], [-6.5, -3.75, 9.02], [-4.34, -2.5, 10.77], [-6.5, -1.25, 11.59], [-4.34, -2.5, 13.49], [-6.5, -1.25, 14.31], [-6.5, -3.75, 16.09], [-4.34, -2.5, 17.87], [-6.5, -1.25, 18.69], [-4.34, -2.5, 20.59], [-6.49, -1.25, 21.43], [-6.59, -3.75, 23.09], [-4.16, -2.37, 25.16], [-6.61, -1.57, 25.87], [-6.51, 1.26, 6.57], [-8.67, 2.51, 7.19], [-8.67, 0.0, 9.02], [-6.5, 1.25, 10.77], [-8.67, 2.5, 11.59], [-6.5, 1.25, 13.49], [-8.67, 2.5, 14.31], [-8.67, 0.0, 16.09], [-6.5, 1.25, 17.87], [-8.67, 2.5, 18.69], [-6.5, 1.25, 20.59], [-8.65, 2.48, 21.39], [-8.65, -0.07, 23.25], [-6.47, 0.99, 25.21], [-8.37, 2.66, 25.62], [-2.17, 1.26, 6.57], [-4.34, 2.51, 7.19], [-4.33, 0.0, 9.02], [-2.17, 1.25, 10.77], [-4.34, 2.5, 11.59], [-2.17, 1.25, 13.49], [-4.34, 2.5, 14.31], [-4.34, 0.0, 16.09], [-2.17, 1.25, 17.87], [-4.34, 2.5, 18.69], [-2.17, 1.25, 20.59], [-4.34, 2.49, 21.43], [-4.35, -0.0, 23.34], [-2.4, 1.34, 25.18], [-4.54, 2.74, 25.89], [-4.34, 5.01, 6.57], [-6.5, 6.26, 7.19], [-6.5, 3.76, 9.02], [-4.34, 5.01, 10.77], [-6.5, 6.26, 11.59], [-4.34, 5.01, 13.49], [-6.5, 6.26, 14.31], [-6.5, 3.75, 16.09], [-4.34, 5.01, 17.87], [-6.5, 6.26, 18.69], [-4.34, 5.01, 20.59], [-6.49, 6.28, 21.39], [-6.46, 3.83, 23.08], [-4.52, 5.17, 25.01], [-6.81, 6.42, 25.62], [-8.67, 5.01, 6.57], [-8.67, -5.0, 7.19], [-8.67, -7.5, 9.02], [-8.67, 5.01, 10.77], [-8.67, -5.01, 11.59], [-8.67, 5.01, 13.49], [-8.67, -5.01, 14.31], [0.0, 0.0, 16.09], [-8.67, 5.01, 17.87], [-8.67, -5.01, 18.69], [-8.67, 5.01, 20.59], [-8.7, -5.01, 21.39], [-10.8, 3.67, 23.08], [-8.68, 5.0, 24.61], [-8.68, -5.36, 25.62], [-8.67, -2.5, 6.57], [-2.17, 6.26, 7.19], [-2.16, 3.76, 9.02], [-8.67, -2.5, 10.77], [-2.17, 6.26, 11.59], [-8.67, -2.5, 13.49], [-2.17, 6.26, 14.31], [-2.17, 3.75, 16.09], [-8.67, -2.5, 17.87], [-2.17, 6.26, 18.69], [-8.67, -2.5, 20.59], [-2.17, 6.26, 21.43], [-2.24, 3.76, 23.25], [-8.74, -2.75, 25.02], [-2.18, 6.25, 25.7], [-2.17, 8.77, 6.57], [-2.17, -1.25, 7.19], [-4.33, 7.51, 9.02], [-2.17, 8.76, 10.77], [-2.17, -1.25, 11.59], [-2.17, 8.76, 13.49], [-2.17, -1.25, 14.31], [-4.34, 7.51, 16.09], [-2.17, 8.76, 17.87], [-2.17, -1.25, 18.69], [-2.17, 8.76, 20.59], [-2.18, -1.24, 21.43], [-4.3, 7.56, 23.24], [-1.95, 8.83, 25.02], [-1.89, -1.21, 25.88], [-2.02, 9.22, 38.35], [-3.77, -0.69, 38.35], [-5.15, 6.51, 38.36], [-5.46, -3.12, 37.92], [-3.41, 8.96, 37.56], [-2.84, -1.75, 37.57], [-4.69, 7.84, 37.56], [-3.18, -2.68, 36.09], [-3.72, 8.02, 36.08], [-1.88, -1.56, 36.09], [-5.45, 5.64, 35.56], [-4.47, -2.93, 35.08], [-6.11, -2.36, 35.08], [-5.78, -4.07, 35.08], [-6.44, -3.32, 33.64], [-4.79, -3.87, 33.64], [-5.13, -2.17, 33.64], [-4.37, 8.77, 33.14], [-7.72, -3.56, 32.63], [-6.11, 6.4, 32.62], [-4.71, -0.94, 32.62], [-2.14, 9.2, 31.2], [-3.73, -0.76, 31.18], [-5.13, 6.58, 31.17], [-5.47, -3.13, 30.68], [-3.44, 8.95, 30.2], [-2.92, -1.75, 30.14], [-4.76, 7.81, 30.13], [-3.2, -2.68, 28.61], [-3.74, 8.05, 28.73], [-1.89, -1.51, 28.75], [-5.35, 5.56, 28.34], [-4.46, -2.91, 27.48], [-6.04, -2.48, 27.95], [-5.7, -4.04, 27.82], [-5.28, -0.17, 38.35], [-9.18, 1.19, 38.35], [-8.4, -2.87, 38.36], [-2.2, 6.26, 37.92], [-6.66, -0.43, 37.56], [-8.26, 0.12, 37.57], [-7.94, -1.54, 37.56], [-8.6, -0.8, 36.09], [-6.97, -1.37, 36.08], [-7.3, 0.32, 36.09], [-8.7, -3.74, 35.56], [-9.89, -1.05, 35.08], [-2.86, 7.02, 35.08], [-2.53, 5.32, 35.08], [-3.19, 6.07, 33.64], [-1.54, 5.51, 33.64], [-1.88, 7.22, 33.64], [-7.62, -0.62, 33.14], [-4.46, 5.83, 32.62], [-9.37, -2.99, 32.62], [-10.11, 0.93, 32.62], [-5.36, -0.16, 31.19], [-9.14, 1.13, 31.17], [-8.36, -2.77, 31.2], [-2.2, 6.27, 30.76], [-6.61, -0.37, 30.14], [-8.25, 0.19, 30.13], [-7.92, -1.52, 30.2], [-8.56, -0.8, 28.73], [-6.92, -1.39, 28.75], [-7.28, 0.33, 28.62], [-8.69, -3.62, 28.33], [-1.29, 6.42, 28.0], [-2.8, 6.97, 28.0], [-2.52, 5.4, 28.0], [-0.94, 3.59, 38.35], [-4.85, 4.94, 38.35], [-4.06, 0.88, 38.36], [-6.54, 2.51, 37.92], [-2.32, 3.32, 37.56], [-3.93, 3.88, 37.57], [-3.61, 2.21, 37.56], [-4.26, 2.95, 36.09], [-2.64, 2.39, 36.08], [-2.96, 4.07, 36.09], [-4.37, 0.01, 35.56], [-5.55, 2.7, 35.08], [-7.2, 3.27, 35.08], [-6.87, 1.56, 35.08], [-7.52, 2.31, 33.64], [-5.87, 1.76, 33.64], [-6.22, 3.46, 33.64], [-3.29, 3.14, 33.14], [-8.8, 2.07, 32.62], [-5.02, 0.78, 32.62], [-5.78, 4.69, 32.63], [-1.01, 3.57, 31.17], [-4.78, 4.85, 31.2], [-4.02, 0.94, 31.18], [-6.53, 2.53, 30.68], [-2.26, 3.27, 30.13], [-3.91, 3.85, 30.2], [-3.58, 2.13, 30.14], [-4.3, 2.91, 28.75], [-2.63, 2.36, 28.61], [-2.98, 4.04, 28.73], [-4.38, 0.01, 28.19], [-5.69, 2.71, 27.94], [-7.2, 3.19, 27.82], [-6.85, 1.54, 27.49], [-6.36, 5.47, 38.35], [-8.1, -4.44, 38.35], [-9.48, 2.76, 38.36], [-1.12, 0.63, 37.92], [-7.74, 5.2, 37.56], [-7.18, -5.51, 37.57], [-9.03, 4.09, 37.56], [-7.51, -6.43, 36.09], [-8.06, 4.27, 36.08], [-6.21, -5.31, 36.09], [-9.79, 1.89, 35.56], [-8.81, -6.68, 35.08], [-1.78, 1.39, 35.08], [-1.45, -0.31, 35.08], [-2.1, 0.44, 33.64], [-0.45, -0.12, 33.64], [-0.8, 1.59, 33.64], [-8.71, 5.02, 33.14], [-3.38, 0.19, 32.62], [-10.45, 2.65, 32.63], [-9.03, -4.69, 32.62], [-6.44, 5.42, 31.19], [-8.03, -4.49, 31.19], [-9.48, 2.84, 31.19], [-1.1, 0.62, 30.68], [-7.72, 5.19, 30.17], [-7.18, -5.48, 30.17], [-9.05, 4.07, 30.17], [-7.53, -6.39, 28.71], [-8.09, 4.22, 28.71], [-6.16, -5.32, 28.71], [-9.91, 1.84, 28.33], [-0.2, 0.86, 27.82], [-1.8, 1.39, 27.47], [-1.38, -0.2, 27.94]], "largest_force_eV_per_A": 0.061}, "run_times": ["structure search with the learned potential PET-MAD and D3 (245 atoms): 399 s on 16 vCPUs (Intel Xeon).", "r²SCAN+rVV10 potentials and edges of a bulk crystal in our DFT code (5 atoms): 8 s on 16 vCPUs (AMD EPYC).", "HSE06 band edges of a bulk crystal in our DFT code (5 atoms): 8 s on 16 vCPUs (AMD EPYC).", "r²SCAN+rVV10 relaxation of a slab in our DFT code, 3 runs (105 to 245 atoms): 85 to 2,548 s each on 16 vCPUs (Intel Xeon).", "r²SCAN+rVV10 single point of a slab in our DFT code (245 atoms): 460 s on 60 vCPUs (Intel Xeon).", "r²SCAN+rVV10 single point of a slab in our DFT code, 2 runs (105 to 140 atoms): 75 to 257 s each on 16 vCPUs (Intel Xeon)."]}